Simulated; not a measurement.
{"series": "Defects between the sites in crystalline InGaZnO4 with Ga and Zn ordered, at the charge 0", "what_changes": "the guest", "about": "These values are gathered from the members' own records, and the series may have further members that aren't given here. A pair of members is compared in the methods that have both. The methods disagree on it if two put it in opposite orders, each by more than any stated margin, and it's otherwise too close to tell if one is within that margin. Signs are counted likewise. A percentage is null where the mean size is within the margin. Agreement between methods doesn't show that they're right.", "quantities": [{"quantity": "the relaxation volume, in Å³", "methods_and_checks": ["Plane-wave PAW DFT, from supercells' stresses, with each method on its own lattice. Against measurements, and as a share of their mean size, HSE06 missed the volumes of 12 dopants in Si, Ge, GaAs and diamond by 20% on average, the pressure shifts of 16 levels in Si, Ge, GaAs and InP by 19%, and the traceless dipoles of 6 defects in Si and diamond by 26%, with every clear sign right. Most of those levels' shifts are largely the band's own. No other host was checked, and so no oxide or nitride."], "members": [{"member": "an interstitial F", "HSE06": 10.6, "DD-r²SCAN": 9.9, "r²SCAN": 9.8}, {"member": "an interstitial N", "HSE06": 12.3, "DD-r²SCAN": 11.8, "r²SCAN": 11.8}, {"member": "an interstitial O", "HSE06": 10.6, "DD-r²SCAN": 10.0, "r²SCAN": 10.1}], "agreement": {"margin": 0.7, "all methods": {"on_each_member's_sign": {"agree": 3, "disagree": 0}, "on_each_pair's_order": {"agree": 2, "disagree": 0, "too_close_to_tell": 1}}, "DD-r²SCAN against HSE06": {"on_each_member's_sign": {"agree": 3, "disagree": 0}, "on_each_pair's_order": {"agree": 2, "disagree": 0, "too_close_to_tell": 1}, "mean_difference": -0.6, "mean_absolute_difference_as_percent_of_the_mean_size": 5.4, "mean_absolute_difference_in_changes_between_members_as_percent_of_their_mean_size": 11.8}, "r²SCAN against HSE06": {"on_each_member's_sign": {"agree": 3, "disagree": 0}, "on_each_pair's_order": {"agree": 2, "disagree": 0, "too_close_to_tell": 1}, "mean_difference": -0.6, "mean_absolute_difference_as_percent_of_the_mean_size": 5.4, "mean_absolute_difference_in_changes_between_members_as_percent_of_their_mean_size": 17.6}}}]}